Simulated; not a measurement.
{"formula": "HfPd4Al3", "space_group": "R-3m", "property": "orbital make-up of the electronic states", "method": {"name": "r²SCAN, with Löwdin's projections of the states", "program": "our DFT code", "known_error": "In our tests on 61 crystals, our DFT code and VASP agreed within 0.05 eV on a centre and 1 point on a share nine times in ten, but another choice of orbitals often changes a share by 10 to 60% of itself, and typically moves a centre by 0.1 eV, or by 0.3 for an early metal's d and 0.7 for a metal's p."}, "notes": ["Our DFT code projects the states on free atoms' orbitals, made orthogonal by Löwdin's method, and our own script averages over energy, so counts and shares are approximate.", "A shell's centre is the mean energy of the middle 80% of its filled states, over all its element's atoms, and its marks are the means around their 10% and 90% points. Its count includes its share of the bonds, so a formally empty shell has one too.", "Energies are from the Fermi level, and states are counted down to −12 eV, or −17 for Hf 5d and Al 3p. A shell may have gaps between its marks, so its centre is a mean and needn't be a level. Weight in a distant band can pull a mark far out, and the centre too.", "Densities of states are of both spins, and are converged to about 5%, except beside narrow peaks and in dips. Those at the Fermi level are averaged over about 0.1 eV, so beside a steep edge they take in its tail.", "The rest of the states lies in shells that aren't named, such as most elements' outer s, or in no orbital, as between the atoms. Most metals' empty p shells aren't projected on, so their neighbours' counts and shares take in part of that weight.", "These states are calculated without spin–orbit coupling, which would split Hf 5d."], "caution": "The crystal's structure or ground state is in some doubt; see the notes after the results.", "structure": {"cell": {"a": 4.414, "c": 21.747}, "sites": [["Hf", "3a", 0, 0, 0], ["Pd", "6c", 0, 0, 0.1277], ["Pd", "6c", 0, 0, 0.3816], ["Al", "3b", 0, 0, 0.5], ["Al", "6c", 0, 0, 0.2492]], "relaxed_in": "r²SCAN", "starting_structure": "a guess, made by putting other elements into a known structure and scaling its cell"}, "values": {"filled_shells": {"Hf 5d": {"electrons_per_atom": 2.9, "centre_eV": -3.35, "lower_mark_eV": -6.3, "upper_mark_eV": -0.3}, "Pd 4d": {"electrons_per_atom": 9.3, "centre_eV": -4.11, "lower_mark_eV": -5.7, "upper_mark_eV": -2.4}, "Al 3p": {"electrons_per_atom": 2.2, "centre_eV": -3.94, "lower_mark_eV": -7.3, "upper_mark_eV": -0.7}}, "states_at_the_fermi_level_per_eV_per_atom": 0.45, "mean_states_per_eV_per_atom_in_ranges_from_the_fermi_level": {"−1.5 to 0 eV": 0.45, "−0.3 to 0 eV": 0.45, "0 to 0.3 eV": 0.45, "0 to 1.5 eV": 0.37}, "shares_at_the_fermi_level_percent": {"Hf 5d": 30, "Al 3p": 29, "Pd 4d": 26, "the rest": 16}, "states_at_the_fermi_level_per_eV_per_atom_of_its_element": {"Hf 5d": 1.07, "Pd 4d": 0.23, "Al 3p": 0.34}}, "ground_state": {"method": "r²SCAN", "program": "our DFT code", "energy_above_hull_meV_per_atom": 57, "magnetic_order": "none"}, "notes_on_the_results": {"notes": ["Within 1.5 eV of the Fermi level the density of states, per eV and atom and averaged over about 0.1 eV, is highest (0.68) at −1.15 eV. It stays above half of that from −1.38 to +0.47 eV. Within 1.5 eV of the Fermi level it is lowest (0.20) at the lower end of that range.", "The remaining notes are on the crystal's structure and ground state.", "The crystal's relaxation moved far from the starting structure."]}, "run_times": {"this_property": ["Our DFT code, r²SCAN single point with density of states (8 atoms, 10×10×10 k-mesh, 17×17×17 k-mesh for the density of states): 22 s on 16 vCPUs (AMD EPYC)."]}}